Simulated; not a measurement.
{"subject": "a clean grain boundary", "material": "TiC (rock salt)", "boundary": "Σ11 (332)[1-10] symmetric tilt boundary", "method": "Plane-wave PAW DFT in our DFT code, at 0 K, without vibrations or spin–orbit coupling. The cell is a periodic bicrystal of 104 atoms, with two equivalent boundaries about 12 Å apart. r²SCAN relaxed its atoms (to 0.01 eV/Å, from a shaken start in place of the program's test for saddles) and its third vector, with the other two held at r²SCAN's bulk lattice. The boundary's energy is the bicrystal's excess over the perfect crystal, on the same k-points in the plane. The work of separation is the energy to part one boundary into two faces in 2 times its repeat, so it has no plastic work and no larger reconstruction. The faces are as the cut leaves them, and may keep part of the boundary. They may also be rough, or rebuild within that repeat as they relax. r²SCAN relaxed the faces on a coarser mesh, and their energy is on one as fine as the bicrystal's. Wherever its k-points in the plane aren't the bicrystal's, the work counts from a further single point of the bicrystal on them. The values in PBEsol and RPBE are single points on r²SCAN's structures, scaled evenly to each method's own bulk volume. The bicrystal's mesh has 84 k-points, a Gaussian smearing of 0.15 eV is extrapolated to none, and the smooth cutoff's middle is 450 eV in r²SCAN, 450 eV in PBEsol and 450 eV in RPBE. The search for lower electronic states was on for these energies.", "search": "Potentials only proposed the structures. 2,229 trials, many with annealing, varied the grains' slide and the boundary's number of atoms, in repeats of up to 2 coincidence cells, at the crystal's own composition. Most ran on the learned potential NEP89, and the learned potential PET-MAD ranked the best. The first two searches, which were independent, did not end on the same energy. r²SCAN relaxed 4 candidates, and this is the lowest that ended soundly, or the simplest within 0.003 J/m² plus 0.7% of it. The cut is the weaker in r²SCAN of the two weakest that the potential found in 750 trials, in the boundary's own repeat and a larger one. It tried flat and wavy cuts, and others from annealing which side each atom goes to, on a fitted count of broken bonds.", "lab_check": "Our energies of conducting compounds' boundaries have no lab check, as we found no usable measurement.", "our_tests": "These are of samples from all our crystals. Of 62 boundaries searched again, about three times as long and from other seeds, 4 fell by 3 to 5% in energy and no other by over 1%. In 30, grains 1.7 times as thick changed the energy by 1.3% on average (at most 6.5%), and the excess volume by 0.03 Å (10% of its mean). Relaxing 13 again, with no symmetry and the program's own tolerances and test for saddles, left 12 within 0.5%, while one grain of the other transformed. On six, VASP's r²SCAN was within 3% of our DFT code's in the work of separation, and in the energy within 4%, or 0.003 J/m² for a twin of 0.02.", "doubts": ["Its work of separation is an upper bound, as a larger repeat or a further search may find a weaker cut."], "geometry": {"relation": "The upper grain is the lower one turned by 180° about the boundary's normal.", "disorientation_deg": 50.5, "lower_grain's_directions": {"x": "[1-10]", "y": "[11-3]"}, "r²SCAN_lattice_constants_A": [4.328, 4.328, 4.328], "in_series": ["symmetric tilt about [1-10], at 129.5° (the tilt angle, which is 0° on (001))", "the misorientation of the (113) twin, on other planes through [1-10], at 90° (the plane's inclination to (113))"]}, "boundary_energy_J_m2": {"r²SCAN": 2.428, "PBEsol": 2.306, "RPBE": 2.032}, "work_of_separation_J_m2": {"r²SCAN": 4.44, "PBEsol": 4.75, "RPBE": 3.63}, "agreement": "The methods agree on the sign of the boundary's energy, and span 16% of r²SCAN's value. The methods agree on the sign of the work of separation, and span 25% of r²SCAN's value.", "r²SCAN_plain_faces": {"about": "r²SCAN relaxed the perfect crystal's slab, 14 Å thick or more and in its smallest repeat, at the flat cut on this plane that the potential found weakest. Where the grains' planes differ, it's the mean of their two slabs. They weren't rebuilt, and here lie well above the faces that the boundary's own cut leaves. The work to those faces is the work of that cleaving less the boundary's energy.", "work_of_cleaving_the_perfect_crystal_J_m2": 10.24, "work_of_separation_to_those_faces_J_m2": 7.82}, "r²SCAN_form": {"about": "A bond joins unlike atoms within 2.7 Å, so any between like atoms go uncounted. An atom is disturbed if its nearest shells, of twelve or more atoms, lie, as a root mean square, over a tenth of the shortest bond from their places in either grain. A hole's radius is the distance from its middle to the nearest nucleus. Counts are for one boundary.", "excess_volume_A3_per_A2": 0.24, "repeat_in_coincidence_cells": 1, "repeat's_area_A2": 43.9, "the_boundary's_plane_is": "a glide plane", "disturbed_atoms_per_nm2": 63.8, "net_bonds_missing_per_nm2": 9.1, "bonds_cut_in_separation_per_nm2": 36.4, "shortest_distances_A": {"bicrystal": {"C–C": 1.34, "C–Ti": 2.0, "Ti–Ti": 2.86}, "bulk": {"C–C": 3.06, "C–Ti": 2.16, "Ti–Ti": 3.06}}, "roomiest_hole's_radius_A": {"bicrystal": 2.03, "bulk": 1.87}}, "r²SCAN_sites": {"about": "The 12 most disturbed of the boundary's unlike sites, and then the bulk's.", "columns": ["element", "height_over_the_boundary_A", "in_each_repeat", "bonds", "shortest_bond_A", "mean_bond_A", "voronoi_volume_A3", "bader_charge_e"], "rows": [["C", 0.48, 2, 5, 2.22, 2.34, 10.2, -1.12], ["Ti", 0.73, 2, 5, 2.0, 2.11, 10.8, 1.57], ["Ti", 2.08, 2, 6, 2.14, 2.31, 12.2, 1.7], ["Ti", 1.8, 2, 5, 2.1, 2.15, 11.6, 1.68], ["C", 0.3, 2, 5, 2.07, 2.37, 10.2, -1.08], ["C", 0.52, 2, 6, 2.0, 2.18, 10.2, -1.88], ["Ti", 1.3, 2, 7, 2.01, 2.25, 10.9, 1.66], ["C", 1.93, 2, 6, 2.06, 2.11, 9.3, -1.82], ["Ti", 2.87, 2, 5, 2.05, 2.15, 11.5, 1.59], ["C", 3.41, 2, 6, 2.12, 2.2, 10.6, -1.89], ["C", 3.09, 2, 6, 2.12, 2.15, 9.8, -1.8], ["C", 2.54, 2, 6, 2.1, 2.17, 10.2, -1.89], ["Ti", "bulk", null, 6, 2.16, 2.16, 10.1, 1.79], ["C", "bulk", null, 6, 2.16, 2.16, 10.1, -1.79]]}, "r²SCAN_other_forms": [{"repeat_in_coincidence_cells": 1, "boundary_energy_J_m2": 2.527, "excess_volume_A3_per_A2": 0.18}, {"repeat_in_coincidence_cells": 1, "boundary_energy_J_m2": 2.574, "excess_volume_A3_per_A2": 0.32}], "r²SCAN_structure": {"about": "The relaxed bicrystal, in Cartesian Å. One boundary lies at z = 12.23, and the other at about 0.", "cell": [[3.06, 0.0, 0.0], [0.0, 14.353, 0.0], [0.0, 0.0, 24.461]], "atoms": ["C 0.77 3.92 0.30", "C 0.77 5.25 0.48", "C 2.30 1.22 0.52", "Ti 2.30 6.83 0.73", "Ti 0.77 9.31 0.74", "Ti 2.30 11.86 1.30", "Ti 0.77 0.30 1.80", "C 0.77 7.52 1.93", "Ti 2.30 2.90 2.08", "C 2.30 10.06 2.17", "C 0.77 12.68 2.54", "Ti 0.77 5.63 2.87", "C 2.30 1.00 3.09", "Ti 2.30 8.19 3.25", "C 0.77 3.58 3.41", "Ti 0.77 10.72 3.60", "Ti 2.30 13.35 4.00", "C 2.30 6.18 4.12", "Ti 0.77 1.64 4.45", "C 0.77 8.82 4.58", "C 2.30 11.41 4.93", "Ti 2.30 4.23 4.99", "C 0.77 14.02 5.35", "Ti 0.77 6.87 5.54", "C 2.30 2.31 5.85", "Ti 2.30 9.47 5.94", "Ti 0.77 12.06 6.29", "C 0.77 4.87 6.38", "Ti 2.30 0.31 6.69", "C 2.30 7.51 6.88", "Ti 0.77 2.95 7.24", "C 0.77 10.12 7.30", "C 2.30 12.71 7.65", "Ti 2.30 5.54 7.78", "C 0.77 0.99 8.11", "Ti 0.77 8.18 8.23", "Ti 2.30 10.81 8.63", "C 2.30 3.59 8.82", "Ti 0.77 13.34 8.98", "C 0.77 6.18 9.14", "Ti 2.30 1.54 9.36", "C 2.30 8.84 9.70", "C 0.77 11.47 10.06", "Ti 0.77 4.28 10.16", "C 2.30 14.01 10.30", "Ti 2.30 6.87 10.43", "Ti 0.77 9.67 10.93", "Ti 2.30 12.22 11.49", "Ti 0.77 0.35 11.50", "C 0.77 5.96 11.71", "C 2.30 1.93 11.75", "C 2.30 3.25 11.93", "C 2.30 10.43 12.53", "C 2.30 9.10 12.71", "C 0.77 13.14 12.75", "Ti 0.77 7.52 12.97", "Ti 2.30 5.04 12.97", "Ti 0.77 2.49 13.53", "Ti 2.30 14.05 14.03", "C 2.30 6.83 14.16", "Ti 0.77 11.45 14.31", "C 0.77 4.30 14.40", "C 2.30 1.67 14.77", "Ti 2.30 8.72 15.10", "C 0.77 13.36 15.32", "Ti 0.77 6.16 15.48", "C 2.30 10.77 15.64", "Ti 2.30 3.63 15.83", "Ti 0.77 1.01 16.24", "C 0.77 8.17 16.35", "Ti 2.30 12.71 16.69", "C 2.30 5.53 16.81", "C 0.77 2.95 17.16", "Ti 0.77 10.13 17.22", "C 2.30 0.33 17.58", "Ti 2.30 7.48 17.77", "C 0.77 12.05 18.08", "Ti 0.77 4.89 18.17", "Ti 2.30 2.29 18.52", "C 2.30 9.48 18.61", "Ti 0.77 14.04 18.92", "C 0.77 6.85 19.11", "Ti 2.30 11.40 19.47", "C 2.30 4.23 19.53", "C 0.77 1.65 19.89", "Ti 0.77 8.82 20.01", "C 2.30 13.36 20.34", "Ti 2.30 6.17 20.46", "Ti 0.77 3.55 20.87", "C 0.77 10.76 21.05", "Ti 2.30 1.01 21.21", "C 2.30 8.17 21.37", "Ti 0.77 12.81 21.59", "C 0.77 5.51 21.93", "C 2.30 2.88 22.29", "Ti 2.30 10.08 22.39", "C 0.77 0.34 22.53", "Ti 0.77 7.48 22.66", "Ti 2.30 4.68 23.16", "Ti 0.77 2.14 23.72", "Ti 2.30 14.01 23.73", "C 2.30 8.39 23.94", "C 0.77 12.42 23.99", "C 0.77 11.10 24.16"]}, "notes_on_the_results": {"doubts": ["In r²SCAN, PBEsol and RPBE the cleaved cell is spin-polarised."]}, "run_times": ["search for the boundary's low forms, on the learned potential NEP89 (in LAMMPS) and the learned potential PET-MAD, 4 runs: 1,191 to 1,540 s each on 16 vCPUs (AMD EPYC).", "r²SCAN relaxation of the bulk, in our DFT code (2 atoms): 14 s on 16 vCPUs (AMD EPYC).", "r²SCAN relaxation of one form of the boundary, with single points of it and of the perfect crystal, in our DFT code, 3 runs (104 atoms): 321 to 589 s each on 16 vCPUs (AMD EPYC, Intel Xeon).", "r²SCAN relaxation of one form of the boundary, with single points of it and of the perfect crystal, in our DFT code (208 atoms): 378 s on 32 vCPUs (AMD EPYC).", "r²SCAN single points of the bicrystal and the perfect crystal, in our DFT code (54 atoms): 1,025 s on 32 vCPUs (AMD EPYC).", "search for the weakest cut, on the learned potential PET-MAD, 2 runs (104 to 208 atoms): 145 to 369 s each on 16 vCPUs (AMD EPYC).", "r²SCAN relaxation and single point of the cleaved cell, in our DFT code, 2 runs (104 atoms): 6,468 to 9,167 s each on 32 vCPUs (AMD EPYC, Intel Xeon).", "search for the weakest cut, by annealing on broken bonds and then on the learned potential PET-MAD, 2 runs (104 to 208 atoms): 253 to 491 s each on 16 vCPUs (AMD EPYC).", "r²SCAN relaxation and single point of the cleaved cell, in our DFT code, 3 runs (62 to 208 atoms): 106 to 361 s each on one H100.", "r²SCAN single point of the bicrystal, on the k-points of its wider cleaved cell, in our DFT code (104 atoms): 25 s on one H100.", "PBEsol relaxation of the bulk, in our DFT code (2 atoms): 14 s on 16 vCPUs (AMD EPYC).", "PBEsol single points of the bicrystal and the perfect crystal, in our DFT code (54 atoms): 35 s on one H100.", "PBEsol single point of the cleaved cell, in our DFT code (208 atoms): 91 s on one H100.", "PBEsol single point of the bicrystal, on the k-points of its wider cleaved cell, in our DFT code (104 atoms): 21 s on one H100.", "RPBE relaxation of the bulk, in our DFT code (2 atoms): 12 s on 16 vCPUs (AMD EPYC).", "RPBE single points of the bicrystal and the perfect crystal, in our DFT code (54 atoms): 30 s on one H100.", "RPBE single point of the cleaved cell, in our DFT code (208 atoms): 144 s on one H100.", "RPBE single point of the bicrystal, on the k-points of its wider cleaved cell, in our DFT code (104 atoms): 22 s on one H100.", "r²SCAN single points of the bicrystal and the perfect crystal, in our DFT code, 2 runs (54 to 104 atoms): 34 to 53 s each on one H100.", "search for the perfect crystal's weakest flat cut, on the learned potential PET-MAD (62 atoms): 25 s on 8 vCPUs (Intel Xeon)."]}